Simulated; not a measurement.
{"series": "Paramagnetic pairs with Hf on a site of Y in bixbyite Y₂O₃, at the charge 0", "what_changes": "its partner (a small v is a vacancy)", "about": "These values are gathered from the members' own records, and the series may have further members that aren't given here. A pair of members is compared in the methods that have both. The methods disagree on it if two put it in opposite orders, each by more than any stated margin, and it's otherwise too close to tell if one is within that margin. Signs are counted likewise. A percentage is null where the mean size is within the margin. Agreement between methods doesn't show that they're right.", "quantities": [{"quantity": "the principal hyperfine coupling of ¹⁷O, for the shell and along the axis where it's largest in HSE06, in MHz", "methods_and_checks": ["These are calculated by DFT in VASP, in HSE06, a dielectric-dependent PBE0, r²SCAN and PBEsol, all at HSE06's static structure, with no spin–orbit coupling. Even in the hybrids, a small isotropic part can be off by tens of per cent or more for that reason, as each record's tests on radicals show. Each cell has one k-point. For the same spin density a coupling goes as 1/S. Against measured couplings, HSE06's median error in size was 7% for nuclei other than transition-metal guests' own, which passed our check, and 39% for those, which missed it: d³ and d⁵ ions were too small, and the d⁷ and d⁸ ions of Co, Ni and Cu too large."], "members": [{"member": "Al_Y, S = 1/2", "note": "on site 1 of Y's 2 kinds (6 O at a mean 2.28 Å in the crystal) and site 2 of Y's 2 kinds (6 O at a mean 2.28 Å in the crystal)", "HSE06": -29.7, "DD-PBE0": -30.5, "r²SCAN": -32.8, "PBEsol": -26.3}, {"member": "O_i, S = 1/2", "note": "on site 2 of Y's 2 kinds (6 O at a mean 2.28 Å in the crystal); never the lowest charge", "HSE06": -244.0, "DD-PBE0": -247.0, "r²SCAN": -265.0, "PBEsol": -193.0}, {"member": "v_O, S = 1/2", "note": "on site 2 of Y's 2 kinds (6 O at a mean 2.28 Å in the crystal)", "HSE06": -19.3, "DD-PBE0": -19.8, "r²SCAN": -21.2, "PBEsol": -15.9}], "agreement": {"margin": 1.0, "all methods": {"on_each_member's_sign": {"agree": 3, "disagree": 0}, "on_each_pair's_order": {"agree": 3, "disagree": 0}}, "DD-PBE0 against HSE06": {"on_each_member's_sign": {"agree": 3, "disagree": 0}, "on_each_pair's_order": {"agree": 3, "disagree": 0}, "mean_difference": -1.43, "mean_absolute_difference_as_percent_of_the_mean_size": 1.5, "mean_absolute_difference_in_changes_between_members_as_percent_of_their_mean_size": 1.1}, "r²SCAN against HSE06": {"on_each_member's_sign": {"agree": 3, "disagree": 0}, "on_each_pair's_order": {"agree": 3, "disagree": 0}, "mean_difference": -8.67, "mean_absolute_difference_as_percent_of_the_mean_size": 8.9, "mean_absolute_difference_in_changes_between_members_as_percent_of_their_mean_size": 8.5}, "PBEsol against HSE06": {"on_each_member's_sign": {"agree": 3, "disagree": 0}, "on_each_pair's_order": {"agree": 3, "disagree": 0}, "mean_difference": 19.3, "mean_absolute_difference_as_percent_of_the_mean_size": 19.7, "mean_absolute_difference_in_changes_between_members_as_percent_of_their_mean_size": 21.2}}}, {"quantity": "the principal hyperfine coupling of ⁸⁹Y, for the shell and along the axis where it's largest in HSE06, in MHz", "methods_and_checks": ["These are calculated by DFT in VASP, in HSE06, a dielectric-dependent PBE0, r²SCAN and PBEsol, all at HSE06's static structure, with no spin–orbit coupling. Even in the hybrids, a small isotropic part can be off by tens of per cent or more for that reason, as each record's tests on radicals show. Each cell has one k-point. For the same spin density a coupling goes as 1/S. Against measured couplings, HSE06's median error in size was 7% for nuclei other than transition-metal guests' own, which passed our check, and 39% for those, which missed it: d³ and d⁵ ions were too small, and the d⁷ and d⁸ ions of Co, Ni and Cu too large."], "members": [{"member": "Al_Y, S = 1/2", "note": "on site 1 of Y's 2 kinds (6 O at a mean 2.28 Å in the crystal) and site 2 of Y's 2 kinds (6 O at a mean 2.28 Å in the crystal)", "HSE06": -64.8, "DD-PBE0": -64.8, "r²SCAN": -62.8, "PBEsol": -70.2}, {"member": "O_i, S = 1/2", "note": "on site 2 of Y's 2 kinds (6 O at a mean 2.28 Å in the crystal); never the lowest charge", "HSE06": 8.78, "DD-PBE0": 8.97, "r²SCAN": 6.69, "PBEsol": 4.99}, {"member": "v_O, S = 1/2", "note": "on site 2 of Y's 2 kinds (6 O at a mean 2.28 Å in the crystal)", "HSE06": -69.8, "DD-PBE0": -70.0, "r²SCAN": -67.8, "PBEsol": -67.7}], "agreement": {"margin": 1.0, "all methods": {"on_each_member's_sign": {"agree": 3, "disagree": 0}, "on_each_pair's_order": {"agree": 2, "disagree": 1}}, "DD-PBE0 against HSE06": {"on_each_member's_sign": {"agree": 3, "disagree": 0}, "on_each_pair's_order": {"agree": 3, "disagree": 0}, "mean_difference": -0.00333, "mean_absolute_difference_as_percent_of_the_mean_size": 0.3, "mean_absolute_difference_in_changes_between_members_as_percent_of_their_mean_size": 0.5}, "r²SCAN against HSE06": {"on_each_member's_sign": {"agree": 3, "disagree": 0}, "on_each_pair's_order": {"agree": 3, "disagree": 0}, "mean_difference": 0.637, "mean_absolute_difference_as_percent_of_the_mean_size": 4.2, "mean_absolute_difference_in_changes_between_members_as_percent_of_their_mean_size": 5.2}, "PBEsol against HSE06": {"on_each_member's_sign": {"agree": 3, "disagree": 0}, "on_each_pair's_order": {"agree": 2, "disagree": 1}, "mean_difference": -2.36, "mean_absolute_difference_as_percent_of_the_mean_size": 7.9, "mean_absolute_difference_in_changes_between_members_as_percent_of_their_mean_size": 9.5}}}]}